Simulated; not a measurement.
{"formula": "TlLuBeF6", "space_group": "P2_1/m", "property": "Bader charges", "method": {"name": "r²SCAN, with Bader's analysis of the density", "program": "our DFT code", "known_error": "In our tests on over 100 crystals, our DFT code's and VASP's mean charges of an element differed by 0.01 e in the median, and by about 0.3 e at most, in perchlorates, where our DFT code's match a calculation with all the electrons."}, "notes": ["Sites are numbered by element in the order of the structure's list, and are given only where an element's atoms differ by 0.05 e or more.", "A Bader charge is not an oxidation state: in a salt it's usually smaller, and in an alloy it also counts how the atoms share the space.", "Our own script averages the atoms' charges, and gives any maximum of the density on a bond between two like atoms of a non-metal or metalloid to those atoms.", "The values leave out spin–orbit coupling.", "The remaining notes are on the crystal's structure and ground state.", "Without spin–orbit coupling, the gap in r²SCAN of a halide of Tl or Pb is typically about 10% too narrow.", "With spin–orbit coupling a gap in r²SCAN is usually too narrow, so it needn't be nearer the real one than the gap without."], "structure": {"cell": {"a": 6.428, "b": 5.76, "c": 7.152, "beta": 114.15}, "sites": [["Tl", "2e", 0.0812, 0.25, 0.206], ["Lu", "2e", 0.3929, 0.25, 0.8191], ["Be", "2e", 0.7691, 0.25, 0.5366], ["F", "2e", 0.0041, 0.25, 0.7255], ["F", "2e", 0.5809, 0.25, 0.6163], ["F", "4f", 0.2476, 0.5335, 0.5977], ["F", "4f", 0.3227, 0.5015, 0.0256]], "relaxed_in": "r²SCAN", "starting_structure": "a guess, made by putting other elements into another crystal's structure, and relaxing or resizing it with learned potentials"}, "values": {"mean_charges_e": {"Tl": 0.9, "Lu": 2.4, "Be": 1.78, "F": -0.85}, "charges_of_unlike_sites_e": {"F1": -0.87, "F2": -0.87, "F3": -0.86, "F4": -0.81}, "mean_basin_volumes_Å3": {"Tl": 26.9, "Lu": 11.1, "Be": 1.3, "F": 13.6}}, "ground_state": {"method": "r²SCAN", "program": "our DFT code", "energy_above_hull_meV_per_atom": 0, "magnetic_order": "none"}, "run_times": {"this_property": ["Our DFT code, r²SCAN single point with Bader charges (18 atoms, 160 k-points): 9 s on 16 vCPUs (Intel Xeon)."]}}